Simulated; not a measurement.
{"material": "Immm Ti₃B₄(001) on P-4m2 InGaSb₂(100) [zincblende (110)]", "family": "metals on semiconductors and insulators", "design": {"substrate": "InGaSb2", "film": "Ti3B4", "fit": 1}, "method": "One abrupt interface between two stoichiometric slabs in vacuum, at 0 K, with the film strained to the substrate. Indices are on the axes of each space group's standard setting. Each crystal was relaxed beforehand in r²SCAN+rVV10 in VASP. The learned potential PET-MAD ranked its faces and endings, and with D3 chose the arrangement, and but for magnetic metals and some other magnets set the film's thinning and inner displacements and each slab's far face, which DFT holds as they are. r²SCAN+rVV10 in our DFT code (PAW, 480 eV, dipole correction) relaxed up to 6 Å on each side of the interface, and the same atoms of each slab alone, for up to three pairs of endings. The values are those of the pair with the highest work of separation less the cost of its two cuts, which is the potential's less what the bare slabs gain in DFT. Band edges are those of the unstrained bulk crystals in HSE06, plus any spin–orbit shift from r²SCAN in VASP, lined up by the atoms' potentials in each slab's middle, and followed to the interface along any field there.", "check_against_measurements": {"summary": "The barriers were compared with published measurements on 249 pairs, whatever face was measured and with a pair's two barriers related by its measured gap, and were 0.45 eV off for electrons and 0.53 for holes (root mean square), with the largest misses on wide gaps. Their differences between two substrates under one metal beat predicting none, though for electrons only narrowly without the gaps of over 5 eV, but those between two metals on one substrate didn't: they were 0.44 eV off against 0.38, though 70% of those measured at 0.2 eV or more had the right sign. The works were compared with those of 62 pairs, mostly from liquid drops on ceramics or glass and then raised by 28% (the median by which the solid metals' calculated surface energies exceed their liquids' measured surface tensions), and were 0.76 J/m² too high on average, most of all on nitrides, SiC and diamond, and their differences were worse than predicting none (1.04 against 0.54 J/m²). The dipole is unchecked. Where two metals' barriers were calculated to differ by 0.65 eV or more, the measured difference was typically a third of that, so a ranking of metals is the calculation's, and may not hold in real contacts. The 25 electron barriers that were calculated at 0.6 eV or less, with 1.5 eV or more for holes, were 0.5 eV too low on average. About a fifth of the library was added after this comparison: most of its magnets, ordered alloys and semimetals, every crystal of over 24 atoms, and those with Pr, Nd or a noble gas. Eleven electron barriers with those metals, seven of them Cr's, were then 0.77 eV off, or 0.43 without Cr on BN, which was 2.2 eV too low. Three more were stopped unfinished.", "properties": {"electron barrier": {"bar": "missed, with an error in a change of substrate of 0.63 eV, against a bar of 0.40 and 1.31 for predicting no change", "least_change_taken_as_resolved": "0.65 eV"}, "hole barrier": {"bar": "missed, with an error in a change of substrate of 0.80 eV, against a bar of 0.40 and 1.71 for predicting no change", "least_change_taken_as_resolved": "0.8 eV"}}, "failed": {"a barrier's change between two metals on one substrate": "an error of 0.44 eV, against a bar of 0.40 and 0.38 for predicting no change", "work of separation": "an error in a change of 1.04 J/m², against a bar of 0.45 and 0.54 for predicting no change"}}, "known_limit": "Against measurements of liquid metals on crystals with a gap, this method's works of separation did worse than predicting no change. They are those of ideal, clean faces, and can be many times the measured ones, above all on diamond, SiC and nitrides.", "warnings": ["Under this face, InGaSb₂'s ordered cell has planes with unlike shares of In and Ga, where a random alloy's are alike. So its bare levels and the values belong to this ordering and ending, and needn't be the alloy's.", "InGaSb₂ is a small ordered cell, which stands for a crystal whose mixed atoms are usually disordered. Its gap and band edges may differ from a random one's by a few tenths of an eV.", "Nothing tests how far the two crystals would react in time, or whether this interface could be grown. Other faces, endings or oxygen contents can give very different values."], "caution": "Some of these results are doubtful; see the notes after them.", "substrate": {"formula": "InGaSb2", "space_group": "P-4m2", "lattice_lengths_A": [4.445, 4.445, 6.388], "face": "(100)", "cells_in_the_ending": 1, "outer_planes_before_relaxing": "GaSb, InSb at 2.2 Å", "on_the_relaxed_bare_face": "each element's outermost atom lies at a depth of 0.0 Å for Sb, 0.9 Å for Ga and 2.4 Å for In", "hse06_gap_eV": 0.11, "r2scan_rvv10_gap_without_spin_orbit_coupling_eV": 0.06, "spin_orbit_coupling_included": true, "bare_ionisation_energy_eV": 4.59, "bare_electron_affinity_eV": 4.47}, "film": {"formula": "Ti3B4", "space_group": "Immm", "lattice_lengths_A": [3.033, 3.254, 13.715], "face": "(001)", "cells_in_the_ending": 1, "outer_planes_before_relaxing": "Ti, B at 0.7 Å, B at 1.7 Å, Ti at 2.5 Å", "on_the_relaxed_bare_face": "each element's outermost atom lies at a depth of 0.0 Å for Ti and 0.7 Å for B", "note": "The lattice lengths are the unstrained crystal's, and the bare levels the strained film's.", "bare_work_function_eV": 3.98}, "fit": "6 cells of Ti₃B₄(001) on 2 of InGaSb₂(100), with [010] along [001], in 56.8 Å² and 124 atoms; the film is strained by −1.8% and −2.3% in the plane and +0.8% along its normal", "values": {"electron_barrier_eV": 0.08, "hole_barrier_eV": 0.03, "work_of_separation_J_per_m2": 1.99, "shortest_distance_across_A": 2.47, "interface_dipole_eV": -0.57}, "standard_errors": {"work_of_separation_J_per_m2": 0.03, "electron_barrier_eV": 0.21, "hole_barrier_eV": 0.21, "interface_dipole_eV": 0.24, "shortest_distance_across_A": 0.15}, "definitions": {"electron_barrier_eV": "The substrate's conduction edge less the Fermi level.", "hole_barrier_eV": "The Fermi level less the substrate's valence edge.", "work_of_separation_J_per_m2": "The energy to part the interface into two relaxed slabs, with the film still strained.", "shortest_distance_across_A": "The shortest distance between an atom of the substrate and one of the film.", "interface_dipole_eV": "How far joining raises the film's levels against the substrate's, from where a common vacuum level puts them.", "standard_errors": "Rough allowances for tied endings, a field in a slab, charge in r²SCAN's bands or a semimetal's gap on the k-mesh. They aren't statistical, and leave out the method's own error."}, "search": ["the learned potential PET-MAD, with D3's dispersion, relaxed 32 placings of 2 pairs of endings, and has a work of separation of 2.49 J/m² for this one", "InGaSb₂ ends, before relaxing and in one cell of its face, in GaSb, InSb at 2.2 Å", "Ti₃B₄ ends, before relaxing and in one cell of its face, in Ti, B at 0.7 Å, B at 1.7 Å, Ti at 2.5 Å", "InGaSb₂'s indices are on its ordered cell's axes, and its (100) is the (110) face of its parent zincblende"], "other_endings": ["in the same DFT with InGaSb₂ ending in InSb, GaSb at 2.2 Å, which ranks 0.05 J/m² behind: electron barrier −0.04 eV, hole barrier 0.16 eV, dipole −0.30 eV and work of separation 1.94 J/m², with a bare ionisation energy of 4.44 eV for InGaSb₂ and Ti–Sb nearest across (its joined cell's furthest atom, of In, moved 1.49 Å; less sure, for charge in r²SCAN's own bands, a negative barrier, a rearranged joined cell and the start of a reaction or of mixing)", "another pair of endings ties with the first, in this ranking or in the potential's alone, so its values could have come first"], "bonding": "shortest distance across 2.47 Å (B–Ga, the film's atom first); contacts within 1.17 times their covalent radii and 0.7 Å of both atoms' shortest: Ti–Ga 14.1 per nm² at 2.63–2.89 Å, Ti–Sb 14.1 per nm² at 2.73–3.08 Å", "structure": {"cell_A": [[0.0, 6.388, 0.0], [-8.889, 0.0, 0.0], [0.0, 0.0, 48.0]], "symbols": "In Sb Ga Sb In Sb Ga Sb In Sb Ga Sb In Sb Ga Sb In Sb Ga Sb In Sb Ga Sb In Sb Ga Sb In Sb Ga Sb In Sb Ga Sb In Sb Ga Sb Ti B B Ti B B Ti Ti B B Ti B B Ti Ti B B Ti B B Ti Ti B B Ti B B Ti Ti B B Ti B B Ti Ti B B Ti B B Ti Ti B B Ti B B Ti Ti B B Ti B B Ti Ti B B Ti B B Ti Ti B B Ti B B Ti Ti B B Ti B B Ti Ti B B Ti B B Ti", "substrate_atoms": 40, "positions_from_the_learned_potential_A": [[-4.45, 5.94, 7.63], [-2.23, 4.46, 6.88], [-2.22, 3.25, 9.26], [-4.44, 1.75, 9.32], [-4.44, 0.0, 11.54], [-2.22, 4.68, 11.54], [-2.22, 3.19, 13.76], [-4.44, 1.71, 13.76], [-4.44, 0.0, 15.98], [-2.22, 4.68, 15.98], [-2.22, 3.19, 18.21], [-4.44, 1.71, 18.21], [-4.44, 0.0, 20.43], [-2.22, 4.68, 20.43], [-2.23, 3.14, 22.6], [-4.45, 1.69, 22.67], [-4.34, 6.2, 24.78], [-2.19, 4.42, 24.92], [-1.1, 4.18, 27.52], [-4.32, 1.11, 27.31], [-0.01, 5.94, 7.63], [-6.67, 4.46, 6.88], [-6.66, 3.25, 9.26], [-8.89, 1.75, 9.32], [0.0, 0.0, 11.54], [-6.67, 4.68, 11.54], [-6.67, 3.19, 13.76], [0.0, 1.71, 13.76], [0.0, 0.0, 15.98], [-6.67, 4.68, 15.98], [-6.67, 3.19, 18.21], [0.0, 1.71, 18.21], [0.0, 0.0, 20.43], [-6.67, 4.68, 20.43], [-6.64, 3.26, 22.72], [-8.87, 1.78, 22.58], [-0.17, 6.32, 24.62], [-6.73, 4.76, 24.93], [-7.24, 4.06, 27.52], [-0.99, 1.03, 27.22], [-7.12, 4.2, 41.12], [-8.6, 5.8, 40.41], [-1.19, 2.6, 39.49], [-8.6, 4.2, 38.62], [-1.19, 2.6, 37.72], [-8.6, 2.6, 36.8], [-1.19, 4.2, 36.07], [-8.6, 5.8, 34.29], [-7.12, 4.2, 33.55], [-8.6, 4.2, 32.63], [-7.12, 2.61, 31.74], [-8.61, 4.2, 30.84], [-1.19, 4.2, 29.98], [-8.58, 2.57, 29.18], [-7.12, 1.01, 41.12], [-8.6, 2.6, 40.41], [-1.19, 5.8, 39.49], [-8.6, 1.01, 38.62], [-1.19, 5.8, 37.72], [-8.6, 5.8, 36.8], [-1.19, 1.01, 36.07], [-8.6, 2.6, 34.29], [-7.12, 1.01, 33.55], [-8.6, 1.01, 32.64], [-7.12, 5.79, 31.75], [-8.6, 1.0, 30.87], [-1.2, 1.0, 30.03], [-8.59, 5.82, 29.18], [-1.19, 4.2, 41.12], [-2.68, 5.8, 40.41], [-4.16, 2.6, 39.49], [-2.68, 4.2, 38.62], [-4.16, 2.6, 37.72], [-2.68, 2.6, 36.8], [-4.16, 4.2, 36.07], [-2.67, 5.8, 34.29], [-1.2, 4.2, 33.54], [-2.68, 4.2, 32.63], [-1.2, 2.6, 31.74], [-2.68, 4.2, 30.83], [-4.16, 4.2, 29.95], [-2.68, 2.61, 29.14], [-1.19, 1.01, 41.12], [-2.68, 2.6, 40.41], [-4.16, 5.8, 39.49], [-2.68, 1.01, 38.62], [-4.16, 5.8, 37.72], [-2.68, 5.8, 36.8], [-4.16, 1.01, 36.07], [-2.67, 2.6, 34.29], [-1.19, 1.01, 33.55], [-2.68, 1.01, 32.64], [-1.2, 5.79, 31.74], [-2.68, 1.0, 30.84], [-4.16, 1.01, 30.02], [-2.68, 5.79, 29.14], [-4.16, 4.2, 41.12], [-5.64, 5.8, 40.41], [-7.12, 2.6, 39.49], [-5.64, 4.2, 38.62], [-7.12, 2.6, 37.72], [-5.64, 2.6, 36.8], [-7.12, 4.2, 36.07], [-5.64, 5.8, 34.29], [-4.16, 4.2, 33.55], [-5.64, 4.2, 32.63], [-4.16, 2.6, 31.74], [-5.63, 4.2, 30.84], [-7.12, 4.21, 30.01], [-5.66, 2.61, 29.16], [-4.16, 1.01, 41.12], [-5.64, 2.6, 40.41], [-7.12, 5.8, 39.49], [-5.64, 1.01, 38.62], [-7.12, 5.8, 37.72], [-5.64, 5.8, 36.8], [-7.12, 1.01, 36.07], [-5.64, 2.6, 34.29], [-4.16, 1.01, 33.55], [-5.64, 1.01, 32.63], [-4.16, 5.8, 31.74], [-5.64, 1.0, 30.85], [-7.12, 1.0, 29.99], [-5.65, 5.8, 29.15]], "relaxed_positions_A": [[-4.45, 5.94, 7.63], [-2.23, 4.46, 6.88], [-2.22, 3.25, 9.26], [-4.44, 1.75, 9.32], [-4.44, 0.0, 11.54], [-2.22, 4.68, 11.54], [-2.22, 3.19, 13.76], [-4.44, 1.71, 13.76], [-4.44, 0.0, 15.98], [-2.22, 4.68, 15.98], [-2.22, 3.19, 18.21], [-4.44, 1.71, 18.21], [-4.44, 0.0, 20.43], [-2.22, 4.68, 20.43], [-2.22, 3.14, 22.61], [-4.45, 1.69, 22.67], [-4.33, 6.25, 24.8], [-2.19, 4.41, 24.97], [-1.01, 4.2, 27.47], [-4.34, 1.07, 27.33], [-0.01, 5.94, 7.63], [-6.67, 4.46, 6.88], [-6.66, 3.25, 9.26], [-8.89, 1.75, 9.32], [0.0, 0.0, 11.54], [-6.67, 4.68, 11.54], [-6.67, 3.19, 13.76], [0.0, 1.71, 13.76], [0.0, 0.0, 15.98], [-6.67, 4.68, 15.98], [-6.67, 3.19, 18.21], [0.0, 1.71, 18.21], [0.0, 0.0, 20.43], [-6.67, 4.68, 20.43], [-6.64, 3.27, 22.73], [-8.86, 1.78, 22.58], [-0.19, 6.35, 24.64], [-6.74, 4.8, 24.94], [-7.21, 4.07, 27.5], [-0.92, 1.05, 27.23], [-7.13, 4.21, 41.12], [-8.61, 5.81, 40.41], [-1.2, 2.61, 39.49], [-8.61, 4.21, 38.61], [-1.2, 2.61, 37.72], [-8.61, 2.61, 36.8], [-1.2, 4.21, 36.06], [-8.61, 5.8, 34.29], [-7.13, 4.21, 33.54], [-8.61, 4.21, 32.62], [-7.13, 2.62, 31.73], [-8.61, 4.21, 30.82], [-1.2, 4.2, 29.94], [-8.57, 2.55, 29.18], [-7.13, 1.02, 41.12], [-8.61, 2.61, 40.41], [-1.2, 5.81, 39.49], [-8.61, 1.01, 38.61], [-1.2, 5.81, 37.72], [-8.61, 5.81, 36.8], [-1.2, 1.01, 36.06], [-8.61, 2.61, 34.29], [-7.13, 1.01, 33.55], [-8.61, 1.01, 32.63], [-7.12, 5.8, 31.73], [-8.61, 1.01, 30.88], [-1.21, 1.01, 30.02], [-8.59, 5.86, 29.18], [-1.2, 4.21, 41.12], [-2.68, 5.81, 40.41], [-4.16, 2.61, 39.49], [-2.68, 4.21, 38.61], [-4.16, 2.61, 37.72], [-2.68, 2.61, 36.8], [-4.16, 4.21, 36.06], [-2.68, 5.8, 34.29], [-1.2, 4.21, 33.54], [-2.68, 4.21, 32.61], [-1.2, 2.62, 31.72], [-2.68, 4.21, 30.83], [-4.16, 4.21, 29.94], [-2.69, 2.59, 29.16], [-1.2, 1.02, 41.12], [-2.68, 2.61, 40.41], [-4.16, 5.81, 39.49], [-2.68, 1.01, 38.61], [-4.16, 5.81, 37.72], [-2.68, 5.81, 36.8], [-4.16, 1.01, 36.06], [-2.68, 2.61, 34.29], [-1.2, 1.01, 33.55], [-2.68, 1.01, 32.63], [-1.2, 5.8, 31.72], [-2.68, 1.02, 30.85], [-4.16, 1.01, 30.02], [-2.69, 5.82, 29.16], [-4.16, 4.21, 41.12], [-5.65, 5.81, 40.41], [-7.13, 2.61, 39.49], [-5.65, 4.21, 38.61], [-7.13, 2.61, 37.72], [-5.65, 2.61, 36.8], [-7.13, 4.21, 36.06], [-5.64, 5.8, 34.29], [-4.16, 4.21, 33.53], [-5.64, 4.21, 32.62], [-4.16, 2.61, 31.72], [-5.64, 4.21, 30.83], [-7.13, 4.22, 29.97], [-5.66, 2.59, 29.17], [-4.16, 1.02, 41.12], [-5.65, 2.61, 40.41], [-7.13, 5.81, 39.49], [-5.65, 1.01, 38.61], [-7.13, 5.81, 37.72], [-5.65, 5.81, 36.8], [-7.13, 1.01, 36.06], [-5.64, 2.61, 34.29], [-4.16, 1.01, 33.55], [-5.64, 1.01, 32.63], [-4.16, 5.8, 31.72], [-5.64, 1.01, 30.86], [-7.12, 1.01, 30.0], [-5.65, 5.83, 29.18]], "largest_force_eV_per_A": 0.029}, "notes_on_the_results": {"warnings": ["r²SCAN inverts InGaSb₂'s bands, at least with spin–orbit coupling, so its shifts are those of its p and s levels at Γ, which were told apart once beforehand. Its edges are less sure for that.", "The Fermi level has reached r²SCAN's own conduction band, whose carriers hold it back, so the barriers are less sure. The edges are read just behind the relaxed atoms.", "The joined cell has rearranged, moving an atom of Ga in InGaSb₂ by 1.6 Å, and another search could end elsewhere.", "The crystals have begun to react or mix, and the values include that. These atoms have lost at least half of their shortest bonds to their own crystal, and are bonded to the other: 1 Sb of InGaSb₂ (from Ga to Ti) and 1 Ga of InGaSb₂ (from Sb to Ti)."]}, "run_times": ["structure search with the learned potential PET-MAD and D3 (124 atoms): 376 s on 16 vCPUs (AMD EPYC).", "r²SCAN+rVV10 potentials and edges of a bulk crystal in our DFT code (4 atoms): 4 s on 16 vCPUs (AMD EPYC).", "HSE06 band edges of a bulk crystal in our DFT code (4 atoms): 6 s on 16 vCPUs (AMD EPYC).", "r²SCAN+rVV10 relaxation of a slab in our DFT code, 5 runs (40 to 124 atoms): 38 to 395 s each on 16 vCPUs (AMD EPYC).", "r²SCAN+rVV10 single point of a slab in our DFT code, 5 runs (40 to 124 atoms): 58 to 358 s each on 16 vCPUs (AMD EPYC, Intel Xeon)."]}